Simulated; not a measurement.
{"property": "how strain changes a point defect's energies", "host": "germanium", "formula": "Ge", "defect": "Al on a site of Ge paired with Bi on a site of Ge", "symbol": "Al_Ge–Bi_Ge", "method": "Plane-wave PAW DFT, in a supercell of 256 sites with one k-point away from Γ, Gaussian smearing of 0.01 eV and no symmetry, at 0 K and without vibrations, dispersion or spin–orbit coupling. Each charge starts from its own lowest site, structure and spin, which a search of many sites, rebonded shapes and random moves had found in r²SCAN and HSE06, without strain and with an older build. HSE06 relaxed the atoms to 0.005 eV/Å without strain, and to 0.01 at each strain of the series. DD-r²SCAN and r²SCAN each moved the atoms again, without strain. Each method has its own lattice and elastic constants, and its cutoff's middle is 390 eV in HSE06, 450 eV in DD-r²SCAN and 450 eV in r²SCAN. DD-r²SCAN is a dielectric-dependent global hybrid on r²SCAN, whose 5.8% of exact exchange is the inverse of r²SCAN's optical permittivity. Each relaxed cell was searched for lower electronic states. A strained one starts from the unstrained structure and magnetic order, so another form may come lower under strain. Dipoles come from the stress less the perfect supercell's, averaged over the defect's own symmetry.", "known_error": "Against measurements, and as a share of their mean size, HSE06 missed the volumes of 12 dopants in Si, Ge, GaAs and diamond by 20% on average, the pressure shifts of 16 levels in Si, Ge, GaAs and InP by 19%, and the traceless dipoles of 6 defects in Si and diamond by 26%, with every clear sign right. Most of those levels' shifts are largely the band's own. No other host was checked, and so no oxide or nitride.", "definitions": "Strain and stress are positive in tension. The conventional cell's a lies along x and its b in the plane of x and y, and tensors are listed as xx, yy, zz, yz, xz and xy. The elastic dipole is minus the formation energy's slope in the strain, with the atoms' chemical potentials fixed. The relaxation volume is that energy's slope in the pressure, where 1 Å³ is 6.24 meV/GPa. It's the crystal's change of volume at a fixed number of sites. An atom's listed neighbours are only its nearest, and may leave out bonds that are over about a tenth longer. Germanium's gap and conduction edge are taken at L, as in the real crystal, though a method can put Γ lower. Under biaxial strain the crystal is a film on the named plane with a free face, and under uniaxial stress a bar along the named direction with free sides, both by linear elasticity. Slopes are for the printed orientation under each equivalent plane or direction. The series takes at each sign the one that lowers the energy most, as if the defect could turn.", "notes": ["In this host relaxation volumes, and the slopes that follow from them, depend on the supercell's size. In r²SCAN a larger supercell changed 9 of 13 tested states' relaxation volumes in this host by 12 to 36%."], "host_crystal": {"space_group": "Fd-3m", "a_b_c_Å": {"HSE06": [5.686, 5.686, 5.686], "DD-r²SCAN": [5.667, 5.667, 5.667], "r²SCAN": [5.676, 5.676, 5.676]}, "volume_per_atom_Å3": {"HSE06": 22.98, "DD-r²SCAN": 22.75, "r²SCAN": 22.86}, "bulk_modulus_GPa": {"HSE06": 72, "DD-r²SCAN": 74, "r²SCAN": 72}, "elastic_constants_in_HSE06_GPa": {"C11": 128, "C12": 44, "C44": 68}, "band_gap_eV": {"HSE06": 0.74, "DD-r²SCAN": 0.67, "r²SCAN": 0.43}, "gap_under_pressure_meV_per_GPa": {"HSE06": 50.6, "DD-r²SCAN": 48.3, "r²SCAN": 46.5}}, "states": [{"charge": 0, "net_spin_μB": 0, "structure_in_HSE06": {"point_group_within_0.04_Å": "3m", "in_words": "One Bi has 3 Ge at 2.68 Å and 1 Al at 2.69 Å, and lies on a site of Ge, which in the perfect crystal has 4 neighbours at a mean 2.46 Å. One Al has 3 Ge at 2.44 Å and 1 Bi at 2.69 Å, and lies 0.28 Å from a site of Ge, which in the perfect crystal has 4 neighbours at a mean 2.46 Å.", "nearest_atoms_Å": ["Bi -0.78 -0.78 0.78", "Al 0.78 0.78 -0.78", "Ge 2.08 2.08 0.83", "Ge 2.08 -0.83 -2.08", "Ge -0.83 2.08 -2.08", "Ge -2.35 -2.35 -0.72", "Ge 0.72 -2.35 2.35", "Ge -2.35 0.72 2.35"]}, "Bader_charges_and_volumes_in_HSE06": "Bi -0.33 e and 35.3 Å³; Al +1.86 e and 8.8 Å³", "elastic_dipole_eV": {"HSE06": [7.9, 7.9, 7.9, 0.2, 0.2, -0.2], "DD-r²SCAN": [8.3, 8.3, 8.3, 0.2, 0.2, -0.2], "r²SCAN": [8.2, 8.2, 8.2, 0.2, 0.2, -0.2]}, "relaxation_volume_Å3": {"HSE06": 17.6, "DD-r²SCAN": 18.0, "r²SCAN": 18.2}, "slopes_of_the_formation_energy": {"meV_per_%_of_biaxial_strain": {"(0 0 1), (0 1 0), (1 0 0)": {"HSE06": -103, "DD-r²SCAN": -108, "r²SCAN": -106}}, "meV_per_%_of_strain_under_uniaxial_stress": {"[1 1 0], [1 0 -1], [0 1 -1]": {"HSE06": -49, "DD-r²SCAN": -51, "r²SCAN": -50}, "[1 -1 0], [0 1 1], [1 0 1]": {"HSE06": -53, "DD-r²SCAN": -55, "r²SCAN": -54}}}}], "agreement_of_the_methods": "Each of the defect's volumes and slopes has 3 methods. Of the 4 that aren't close to zero, they agree on every sign, and their range is a median 4% of the largest size.", "series_in_HSE06": {"hydrostatic_pressure": {"volume_change_%": [-1.5, 0.0, 1.5], "pressure_GPa": [1.13, 0.0, -1.04], "band_gap_eV": [0.796, 0.74, 0.686], "charge_0": {"change_in_formation_energy_meV": [121, 0, -117], "mean_distance_from_Bi_to_its_3_nearest_Ge_Å": [2.67, 2.682, 2.693], "mean_distance_from_Al_to_its_3_nearest_Ge_Å": [2.426, 2.438, 2.45]}}, "biaxial_strain_on_(0 0 1)_unless_another_is_named": {"strain_%": [-2.0, -1.0, 0.0, 1.0, 2.0], "stress_GPa": [-3.05, -1.47, 0.0, 1.36, 2.62], "volume_change_per_unit_strain": 1.3, "band_gap_eV": [0.715, 0.735, 0.74, 0.598, 0.45], "charge_0": {"change_in_formation_energy_meV": [207, 103, 0, -103, -207], "mean_distance_from_Bi_to_its_3_nearest_Ge_Å": [2.662, 2.672, 2.682, 2.692, 2.702], "mean_distance_from_Al_to_its_3_nearest_Ge_Å": [2.418, 2.428, 2.438, 2.449, 2.459]}}, "uniaxial_stress_along_[1 1 0]_unless_another_is_named": {"strain_%": [-1.0, 0.0, 1.0], "stress_GPa": [-1.42, 0.0, 1.35], "volume_change_per_unit_strain": 0.64, "band_gap_eV": [0.639, 0.74, 0.616], "charge_0": {"direction": ["[1 1 0]", null, "[1 -1 0]"], "change_in_formation_energy_meV": [48, 0, -53], "mean_distance_from_Bi_to_its_3_nearest_Ge_Å": [2.678, 2.682, 2.688], "mean_distance_from_Al_to_its_3_nearest_Ge_Å": [2.435, 2.438, 2.445]}}}, "run_times": ["HSE06 relaxation and search for lower states of the perfect supercell, in the DFT code (256 atoms): 84 s on one H200.", "HSE06 relaxation and search for lower states, in the DFT code (256 atoms): 97 s on one H100.", "HSE06 relaxations and searches for lower states under strain of the perfect supercell, in the DFT code, 4 runs (256 atoms): 146 to 266 s each on one H200.", "HSE06 relaxations and searches for lower states under strain, in the DFT code (256 atoms): 670 s on one H100.", "DD-r²SCAN relaxation and search for lower states of the perfect supercell, in the DFT code (256 atoms): 108 s on one H200.", "DD-r²SCAN relaxation and search for lower states, in the DFT code (256 atoms): 112 s on one H100.", "r²SCAN relaxation and search for lower states of the perfect supercell, in the DFT code (256 atoms): 252 s on 32 vCPUs (AMD EPYC).", "r²SCAN relaxation and search for lower states, in the DFT code (256 atoms): 524 s on 32 vCPUs (Intel Xeon 6975P-C)."]}